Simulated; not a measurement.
{"material": "Amm2 BaTiO₃(010) on P2₁3 ZrOS(110)", "family": "junctions of semiconductors and insulators", "design": {"substrate": "ZrOS", "film": "BaTiO3 Amm2", "fit": 1}, "method": "One abrupt interface between two stoichiometric slabs in vacuum, at 0 K, with the film strained to the substrate. Indices are on the axes of each space group's standard setting. Each crystal was relaxed beforehand in r²SCAN+rVV10 in VASP. The learned potential PET-MAD ranked its faces and endings, and with D3 chose the arrangement, and but for magnetic metals and some other magnets set the film's thinning and inner displacements and each slab's far face, which DFT holds as they are. r²SCAN+rVV10 in our DFT code (PAW, 480 eV, dipole correction) relaxed up to 6 Å on each side of the interface, and the same atoms of each slab alone, for up to three pairs of endings. The values are those of the pair with the highest work of separation less the cost of its two cuts, which is the potential's less what the bare slabs gain in DFT. Band edges are those of the unstrained bulk crystals in HSE06, plus any spin–orbit shift from r²SCAN in VASP, lined up by the atoms' potentials in each slab's middle, and followed to the interface along any field there.", "check_against_measurements": {"summary": "The valence offsets were compared with published measurements on 103 pairs, whatever face was measured, and the conduction offsets on 40, many of them derived from measured gaps. They were 0.91 and 0.93 eV off (root mean square). Half of the valence offsets were within 0.38 eV, but 19 missed by over 1 eV, and the worst by 3.9 eV. Sorted afterwards, those with a face that is said to be made neutral by a partly filled plane, or with a warning of a field, did no better than predicting no change, and those with a gap of over 6 eV were about 1.2 eV off. The work and the dipole are unchecked. About a fifth of the library was added after this comparison: most of its magnets, ordered alloys and semimetals, every crystal of over 24 atoms, and those with Pr, Nd or a noble gas.", "properties": {"valence offset": {"bar": "missed, with a mean error in a change of 0.92 eV, against a bar of 0.35 and 1.76 for predicting no change", "least_change_taken_as_resolved": "0.95 eV"}, "conduction offset": {"bar": "missed, with a mean error in a change of 0.70 eV, against a bar of 0.35 and 1.42 for predicting no change", "least_change_taken_as_resolved": "0.95 eV"}}}, "warnings": ["Nothing tests how far the two crystals would react in time, or whether this interface could be grown. Other faces, endings or oxygen contents can give very different values."], "caution": "Some of these results are doubtful; see the notes after them.", "substrate": {"formula": "ZrOS", "space_group": "P2_13", "lattice_lengths_A": [5.708, 5.708, 5.708], "face": "(110)", "cells_in_the_ending": 1, "outer_planes_before_relaxing": "S, ZrOS at 0.7 Å, ZrO at 1.3 Å, ZrO at 2.0 Å", "on_the_relaxed_bare_face": "each element's outermost atom lies at a depth of 0.0 Å for S, 0.8 Å for O and 1.0 Å for Zr", "hse06_gap_eV": 3.48, "r2scan_rvv10_gap_without_spin_orbit_coupling_eV": 2.82, "spin_orbit_coupling_included": true, "bare_ionisation_energy_eV": 7.02, "bare_electron_affinity_eV": 3.54}, "film": {"formula": "BaTiO3", "space_group": "Amm2", "lattice_lengths_A": [3.972, 5.668, 5.683], "face": "(010)", "cells_in_the_ending": 1, "outer_planes_before_relaxing": "O, BaTiO at 1.4 Å, O₂ at 2.8 Å (the cut goes through a plane of O₂, and leaves it partly filled, with O)", "on_the_relaxed_bare_face": "each element's outermost atom lies at a depth of 0.0 Å for O, 1.0 Å for Ba and 1.2 Å for Ti", "note": "The lattice lengths are the unstrained crystal's, and the bare levels the strained film's.", "hse06_gap_eV": 3.52, "r2scan_rvv10_gap_without_spin_orbit_coupling_eV": 2.44, "spin_orbit_coupling_included": true, "bare_ionisation_energy_eV": 6.99, "bare_electron_affinity_eV": 3.48}, "fit": "2 cells of BaTiO₃(010) on 1 of ZrOS(110), with [001] along [001], in 46.1 Å² and 130 atoms; the film is strained by +1.6% and +0.4% in the plane and −0.2% along its normal", "values": {"valence_offset_eV": -1.94, "conduction_offset_eV": -1.9, "work_of_separation_J_per_m2": 1.56, "shortest_distance_across_A": 2.08, "interface_dipole_eV": -1.96, "alignment": "staggered (type II), with the lower conduction edge in BaTiO₃ and the higher valence edge in ZrOS"}, "standard_errors": {}, "definitions": {"valence_offset_eV": "The film's valence edge less the substrate's.", "conduction_offset_eV": "The film's conduction edge less the substrate's.", "work_of_separation_J_per_m2": "The energy to part the interface into two relaxed slabs, with the film still strained.", "shortest_distance_across_A": "The shortest distance between an atom of the substrate and one of the film.", "interface_dipole_eV": "How far joining raises the film's levels against the substrate's, from where a common vacuum level puts them."}, "search": ["the learned potential PET-MAD, with D3's dispersion, relaxed 32 placings, and has a work of separation of 1.61 J/m² for this one", "ZrOS ends, before relaxing and in one cell of its face, in S, ZrOS at 0.7 Å, ZrO at 1.3 Å, ZrO at 2.0 Å", "BaTiO₃ ends, before relaxing and in one cell of its face, in O, BaTiO at 1.4 Å, O₂ at 2.8 Å (the cut goes through a plane of O₂, and leaves it partly filled, with O)"], "other_endings": [], "bonding": "shortest distance across 2.08 Å (O–Zr, the film's atom first); contacts within 1.17 times their covalent radii and 0.7 Å of both atoms' shortest: O–Zr 4.3 per nm² at 2.08–2.20 Å, Ba–O 2.2 per nm² at 2.62 Å, Ba–S 4.3 per nm² at 3.07–3.13 Å", "structure": {"cell_A": [[5.708, 0.0, 0.0], [0.0, 8.072, 0.0], [0.0, 0.0, 53.76]], "symbols": "S Zr O S Zr O O Zr Zr O S S S Zr O S Zr O O Zr Zr O S S S Zr O S Zr O O Zr Zr O S S S Zr O S Zr O O Zr Zr O S S S Zr O S Zr O O Zr Zr O S S O Ba Ti O O O Ba Ti O O O Ba Ti O O O Ba Ti O O O Ba Ti O O O Ba Ti O O O Ba Ti O O O Ba Ti O O O Ba Ti O O O Ba Ti O O O Ba Ti O O O Ba Ti O O O Ba Ti O O O Ba Ti O O", "substrate_atoms": 60, "positions_from_the_learned_potential_A": [[5.12, 6.31, 6.9], [4.73, 0.52, 7.92], [2.35, 5.16, 7.67], [0.27, 2.59, 7.39], [3.85, 4.04, 8.23], [3.21, 1.99, 8.21], [0.64, 8.05, 8.94], [1.07, 5.97, 8.94], [1.82, 1.51, 9.65], [5.17, 4.8, 9.61], [3.31, 7.42, 9.7], [2.39, 4.02, 10.34], [5.21, 2.03, 10.95], [4.7, 4.63, 11.65], [2.31, 1.27, 11.66], [0.48, 6.72, 11.66], [3.88, 0.0, 12.23], [3.39, 6.05, 12.42], [0.54, 4.04, 12.91], [1.02, 2.02, 13.1], [1.83, 5.48, 13.68], [5.17, 0.76, 13.68], [3.33, 3.37, 13.68], [2.38, 0.0, 14.35], [5.24, 6.05, 15.03], [4.69, 0.57, 15.69], [2.31, 5.29, 15.69], [0.47, 2.69, 15.69], [3.88, 4.04, 16.27], [3.39, 2.02, 16.46], [0.54, 0.0, 16.95], [1.02, 6.05, 17.14], [1.83, 1.45, 17.71], [5.17, 4.8, 17.71], [3.33, 7.4, 17.71], [2.38, 4.04, 18.38], [5.24, 2.02, 19.06], [4.69, 4.61, 19.73], [2.31, 1.25, 19.73], [0.47, 6.72, 19.73], [3.88, 0.0, 20.3], [3.39, 6.05, 20.49], [0.54, 4.04, 20.99], [1.02, 2.02, 21.16], [1.84, 5.49, 21.78], [5.16, 0.76, 21.73], [3.33, 3.37, 21.73], [2.37, 0.01, 22.43], [5.25, 6.09, 23.09], [4.68, 0.54, 23.76], [2.31, 5.33, 23.78], [0.52, 2.64, 23.7], [3.94, 4.08, 24.29], [3.51, 2.01, 24.56], [0.39, 0.02, 25.17], [1.0, 6.03, 25.31], [1.78, 1.5, 25.62], [5.26, 4.7, 25.67], [3.23, 7.49, 25.96], [2.48, 3.97, 26.32], [0.41, 6.2, 46.86], [4.7, 4.22, 45.83], [1.61, 6.27, 45.61], [1.98, 4.16, 45.68], [0.49, 6.21, 44.19], [3.43, 6.19, 44.36], [1.83, 4.24, 42.84], [4.59, 6.32, 42.91], [4.73, 4.14, 42.9], [3.34, 6.2, 41.49], [0.49, 6.2, 41.45], [4.67, 4.24, 40.06], [1.74, 6.33, 40.06], [1.88, 4.14, 40.06], [0.49, 6.2, 38.66], [3.34, 6.2, 38.63], [1.81, 4.24, 37.23], [4.59, 6.33, 37.23], [4.73, 4.14, 37.23], [3.34, 6.2, 35.83], [0.49, 6.2, 35.8], [4.67, 4.24, 34.4], [1.74, 6.33, 34.4], [1.88, 4.14, 34.4], [0.48, 6.22, 33.02], [3.32, 6.2, 32.9], [1.84, 4.27, 31.64], [4.61, 6.32, 31.51], [4.77, 4.13, 31.58], [3.49, 6.09, 30.01], [0.52, 6.26, 30.23], [4.87, 4.29, 28.23], [1.79, 6.37, 28.93], [1.79, 4.13, 29.01], [0.72, 6.32, 27.46], [0.41, 2.17, 46.86], [4.7, 0.19, 45.83], [1.61, 2.24, 45.61], [1.98, 0.12, 45.68], [0.49, 2.17, 44.19], [3.43, 2.15, 44.36], [1.83, 0.2, 42.84], [4.59, 2.28, 42.91], [4.73, 0.1, 42.9], [3.34, 2.16, 41.49], [0.49, 2.16, 41.45], [4.67, 0.21, 40.06], [1.74, 2.29, 40.06], [1.88, 0.1, 40.06], [0.49, 2.16, 38.66], [3.34, 2.16, 38.63], [1.81, 0.21, 37.23], [4.59, 2.29, 37.23], [4.73, 0.1, 37.23], [3.34, 2.16, 35.83], [0.49, 2.16, 35.8], [4.67, 0.21, 34.4], [1.74, 2.29, 34.4], [1.88, 0.1, 34.4], [0.47, 2.16, 33.02], [3.33, 2.18, 32.9], [1.84, 0.21, 31.66], [4.62, 2.32, 31.54], [4.69, 0.09, 31.52], [3.45, 2.21, 30.02], [0.48, 2.1, 30.22], [4.81, 0.19, 28.57], [1.79, 2.31, 29.0], [2.08, 0.09, 29.0], [0.86, 1.87, 27.43]], "relaxed_positions_A": [[5.12, 6.31, 6.9], [4.73, 0.52, 7.92], [2.35, 5.16, 7.67], [0.27, 2.59, 7.39], [3.85, 4.04, 8.23], [3.21, 1.99, 8.21], [0.64, 8.05, 8.94], [1.07, 5.97, 8.94], [1.82, 1.51, 9.65], [5.17, 4.8, 9.61], [3.31, 7.42, 9.7], [2.39, 4.02, 10.34], [5.21, 2.03, 10.95], [4.7, 4.63, 11.65], [2.31, 1.27, 11.66], [0.48, 6.72, 11.66], [3.88, 0.0, 12.23], [3.39, 6.05, 12.42], [0.54, 4.04, 12.91], [1.02, 2.02, 13.1], [1.83, 5.48, 13.68], [5.17, 0.76, 13.68], [3.33, 3.37, 13.68], [2.38, 0.0, 14.35], [5.24, 6.05, 15.03], [4.69, 0.57, 15.69], [2.31, 5.29, 15.69], [0.47, 2.69, 15.69], [3.88, 4.04, 16.27], [3.39, 2.02, 16.46], [0.54, 0.0, 16.95], [1.02, 6.05, 17.14], [1.83, 1.45, 17.71], [5.17, 4.8, 17.71], [3.33, 7.4, 17.71], [2.38, 4.04, 18.38], [5.24, 2.02, 19.06], [4.69, 4.61, 19.73], [2.31, 1.25, 19.73], [0.47, 6.72, 19.73], [3.88, 0.0, 20.3], [3.39, 6.05, 20.49], [0.54, 4.04, 20.99], [1.02, 2.02, 21.15], [1.84, 5.48, 21.78], [5.16, 0.77, 21.73], [3.33, 3.37, 21.74], [2.37, 0.01, 22.44], [5.25, 6.09, 23.09], [4.68, 0.53, 23.75], [2.31, 5.32, 23.8], [0.52, 2.65, 23.7], [3.94, 4.07, 24.3], [3.5, 2.0, 24.54], [0.4, 0.01, 25.16], [1.0, 6.03, 25.31], [1.77, 1.5, 25.61], [5.27, 4.7, 25.68], [3.23, 7.5, 25.98], [2.48, 3.93, 26.34], [0.43, 6.21, 46.85], [4.71, 4.23, 45.82], [1.63, 6.28, 45.6], [2.0, 4.16, 45.67], [0.51, 6.21, 44.19], [3.44, 6.2, 44.36], [1.85, 4.24, 42.84], [4.6, 6.32, 42.9], [4.74, 4.14, 42.89], [3.36, 6.2, 41.48], [0.5, 6.2, 41.45], [4.68, 4.25, 40.05], [1.75, 6.33, 40.05], [1.89, 4.15, 40.05], [0.5, 6.2, 38.65], [3.36, 6.2, 38.62], [1.83, 4.25, 37.22], [4.61, 6.33, 37.22], [4.74, 4.15, 37.22], [3.36, 6.2, 35.82], [0.5, 6.2, 35.79], [4.68, 4.25, 34.39], [1.75, 6.33, 34.39], [1.89, 4.15, 34.39], [0.48, 6.22, 33.03], [3.33, 6.2, 32.91], [1.85, 4.27, 31.64], [4.63, 6.33, 31.51], [4.78, 4.14, 31.58], [3.5, 6.1, 30.01], [0.53, 6.27, 30.24], [4.87, 4.3, 28.23], [1.79, 6.37, 28.93], [1.78, 4.13, 29.03], [0.71, 6.32, 27.47], [0.43, 2.17, 46.85], [4.71, 0.19, 45.82], [1.63, 2.24, 45.6], [2.0, 0.13, 45.67], [0.51, 2.18, 44.19], [3.44, 2.16, 44.36], [1.85, 0.21, 42.84], [4.6, 2.29, 42.9], [4.74, 0.11, 42.89], [3.36, 2.17, 41.48], [0.5, 2.17, 41.45], [4.68, 0.21, 40.05], [1.75, 2.3, 40.05], [1.89, 0.11, 40.05], [0.5, 2.17, 38.65], [3.36, 2.17, 38.62], [1.83, 0.21, 37.22], [4.61, 2.3, 37.22], [4.74, 0.11, 37.22], [3.36, 2.17, 35.82], [0.5, 2.17, 35.79], [4.68, 0.21, 34.39], [1.75, 2.3, 34.39], [1.89, 0.11, 34.39], [0.48, 2.17, 33.02], [3.33, 2.18, 32.91], [1.84, 0.21, 31.65], [4.63, 2.33, 31.53], [4.7, 0.09, 31.53], [3.45, 2.22, 30.03], [0.48, 2.1, 30.22], [4.81, 0.2, 28.57], [1.78, 2.32, 28.99], [2.07, 0.1, 29.01], [0.84, 1.87, 27.43]], "largest_force_eV_per_A": 0.048}, "notes_on_the_results": {"warnings": ["In the slab of BaTiO₃, the elements' potentials have shifted from the bulk's by amounts that differ by 0.30 eV, and their mean places its edges.", "BaTiO₃'s bare levels, and so the dipole, are those of its partly filled plane, and may be far from a real surface's. So may the line-up, where the crystals hardly bond."]}, "run_times": ["structure search with the learned potential PET-MAD and D3 (130 atoms): 285 s on 16 vCPUs (AMD EPYC).", "r²SCAN+rVV10 potentials and edges of a bulk crystal in our DFT code, 2 runs (5 to 12 atoms): 5 to 17 s each on 16 vCPUs (AMD EPYC, Intel Xeon).", "HSE06 band edges of a bulk crystal in our DFT code, 2 runs (5 to 12 atoms): 12 to 19 s each on 16 vCPUs (AMD EPYC, Intel Xeon).", "r²SCAN+rVV10 relaxation of a slab in our DFT code, 3 runs (60 to 130 atoms): 34 to 167 s each on 16 vCPUs (AMD EPYC, Intel Xeon).", "r²SCAN+rVV10 single point of a slab in our DFT code, 3 runs (60 to 130 atoms): 29 to 239 s each on 16 vCPUs (AMD EPYC, Intel Xeon)."]}